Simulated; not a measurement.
{"series": "Wet etching by HF with H₃O⁺, with 3 further water molecules: PO(OH)₂ bound to a bridge", "what_changes": "the group that leaves", "about": "These values are gathered from the members' own records, and the series may have further members that aren't given here. A pair of members is compared in the methods that have both. The methods disagree on it if two put it in opposite orders, each by more than any stated margin, and it's otherwise too close to tell if one is within that margin. Signs are counted likewise. A percentage is null where the mean size is within the margin. Agreement between methods doesn't show that they're right.", "quantities": [{"quantity": "the free-energy barrier at 25 °C, in kJ/mol, as the largest rise from the separate reactants, their complex or an intermediate", "methods_and_checks": ["Each cluster is a free molecule, whose name gives the bond that breaks after a dash, or as atoms 1 and 2 of its SMILES, and one step's rate isn't a film's etch rate. The functionals' values are def2-TZVPD single points by PySCF 2.15.1, in SMD water unless another continuum is named, on B3LYP-D4's structures, which a learned potential proposed, and with B3LYP-D4's vibrations. Any CCSD(T) is Psi4 1.11's DLPNO, with MP2's correction to the basis limit and ωB97M-V's solvation. The separate reactants are the cluster alone, and the etchant with its waters, each at 1 mol/L but for water, which is pure. Every method's barrier is along the path whose top is the lowest found by ωB97M-V, though it may start from a minimum beside that path, and every method's highest free energy is on that same path, which needn't be the lowest by the other methods. These calculations missed their check against measurements. ωB97M-V's barriers are 13 kJ/mol (17%) off on average for molecules in water, and order 49 of 53 clearly different pairs rightly, but its differences are about as far off as the measured ones are large. Against films' etch rates it's 27 kJ/mol (30%) off for Si, Ge and their compounds, and 44 (54%) too low for metals' oxides. It orders only 24 of 35 clear pairs of films rightly, and wrongly makes nitride faster than silica in dilute HF, and Ge slower than Si in H₂O₂.", "The etchant's parts start together, and the cost of bringing them together from a dilute bath is left out."], "members": [{"member": "PO(OH)₂–OSi(OH)₃", "note": "Associative. Its zero leaves out the coming together of HF and H₃O⁺ from a dilute bath, whose free energy is +21 kJ/mol by ωB97M-V at 1 mol/L, from three waters round each.", "ωB97M-V": 93.6, "PBE0-D3(BJ)": 95.8, "r²SCAN-D4": 87.0, "LC-ωPBE-D3(BJ)": 101.1, "ωB97M-V in C-PCM": 99.7}, {"member": "PO(OH)₂–OPO(OH)₂", "note": "Associative. Its zero leaves out the coming together of HF and H₃O⁺ from a dilute bath, whose free energy is +21 kJ/mol by ωB97M-V at 1 mol/L, from three waters round each.", "ωB97M-V": 77.3, "PBE0-D3(BJ)": 80.9, "r²SCAN-D4": 71.4, "LC-ωPBE-D3(BJ)": 75.3, "ωB97M-V in C-PCM": 83.7}], "agreement": {"margin": 4.0, "all methods": {"on_each_member's_sign": {"agree": 2, "disagree": 0}, "on_each_pair's_order": {"agree": 1, "disagree": 0}}, "PBE0-D3(BJ) against ωB97M-V": {"on_each_member's_sign": {"agree": 2, "disagree": 0}, "on_each_pair's_order": {"agree": 1, "disagree": 0}, "mean_difference": 2.9, "mean_absolute_difference_as_percent_of_the_mean_size": 3.4, "mean_absolute_difference_in_changes_between_members_as_percent_of_their_mean_size": 8.6}, "r²SCAN-D4 against ωB97M-V": {"on_each_member's_sign": {"agree": 2, "disagree": 0}, "on_each_pair's_order": {"agree": 1, "disagree": 0}, "mean_difference": -6.25, "mean_absolute_difference_as_percent_of_the_mean_size": 7.3, "mean_absolute_difference_in_changes_between_members_as_percent_of_their_mean_size": 4.3}, "LC-ωPBE-D3(BJ) against ωB97M-V": {"on_each_member's_sign": {"agree": 2, "disagree": 0}, "on_each_pair's_order": {"agree": 1, "disagree": 0}, "mean_difference": 2.75, "mean_absolute_difference_as_percent_of_the_mean_size": 5.6, "mean_absolute_difference_in_changes_between_members_as_percent_of_their_mean_size": 58.3}, "ωB97M-V in C-PCM against ωB97M-V": {"on_each_member's_sign": {"agree": 2, "disagree": 0}, "on_each_pair's_order": {"agree": 1, "disagree": 0}, "mean_difference": 6.25, "mean_absolute_difference_as_percent_of_the_mean_size": 7.3, "mean_absolute_difference_in_changes_between_members_as_percent_of_their_mean_size": 1.8}}}, {"quantity": "the path's highest free energy above the separate reactants at 25 °C, in kJ/mol", "methods_and_checks": ["Each cluster is a free molecule, whose name gives the bond that breaks after a dash, or as atoms 1 and 2 of its SMILES, and one step's rate isn't a film's etch rate. The functionals' values are def2-TZVPD single points by PySCF 2.15.1, in SMD water unless another continuum is named, on B3LYP-D4's structures, which a learned potential proposed, and with B3LYP-D4's vibrations. Any CCSD(T) is Psi4 1.11's DLPNO, with MP2's correction to the basis limit and ωB97M-V's solvation. The separate reactants are the cluster alone, and the etchant with its waters, each at 1 mol/L but for water, which is pure. Every method's barrier is along the path whose top is the lowest found by ωB97M-V, though it may start from a minimum beside that path, and every method's highest free energy is on that same path, which needn't be the lowest by the other methods. These calculations missed their check against measurements. ωB97M-V's barriers are 13 kJ/mol (17%) off on average for molecules in water, and order 49 of 53 clearly different pairs rightly, but its differences are about as far off as the measured ones are large. Against films' etch rates it's 27 kJ/mol (30%) off for Si, Ge and their compounds, and 44 (54%) too low for metals' oxides. It orders only 24 of 35 clear pairs of films rightly, and wrongly makes nitride faster than silica in dilute HF, and Ge slower than Si in H₂O₂.", "The etchant's parts start together, and the cost of bringing them together from a dilute bath is left out."], "members": [{"member": "PO(OH)₂–OSi(OH)₃", "ωB97M-V": 93.6, "PBE0-D3(BJ)": 94.4, "r²SCAN-D4": 87.0, "LC-ωPBE-D3(BJ)": 101.1, "ωB97M-V in C-PCM": 99.7}, {"member": "PO(OH)₂–OPO(OH)₂", "ωB97M-V": 61.8, "PBE0-D3(BJ)": 59.0, "r²SCAN-D4": 52.4, "LC-ωPBE-D3(BJ)": 61.2, "ωB97M-V in C-PCM": 75.8}], "agreement": {"margin": 4.0, "all methods": {"on_each_member's_sign": {"agree": 2, "disagree": 0}, "on_each_pair's_order": {"agree": 1, "disagree": 0}}, "PBE0-D3(BJ) against ωB97M-V": {"on_each_member's_sign": {"agree": 2, "disagree": 0}, "on_each_pair's_order": {"agree": 1, "disagree": 0}, "mean_difference": -1.0, "mean_absolute_difference_as_percent_of_the_mean_size": 2.3, "mean_absolute_difference_in_changes_between_members_as_percent_of_their_mean_size": 11.3}, "r²SCAN-D4 against ωB97M-V": {"on_each_member's_sign": {"agree": 2, "disagree": 0}, "on_each_pair's_order": {"agree": 1, "disagree": 0}, "mean_difference": -8.0, "mean_absolute_difference_as_percent_of_the_mean_size": 10.3, "mean_absolute_difference_in_changes_between_members_as_percent_of_their_mean_size": 8.8}, "LC-ωPBE-D3(BJ) against ωB97M-V": {"on_each_member's_sign": {"agree": 2, "disagree": 0}, "on_each_pair's_order": {"agree": 1, "disagree": 0}, "mean_difference": 3.45, "mean_absolute_difference_as_percent_of_the_mean_size": 5.2, "mean_absolute_difference_in_changes_between_members_as_percent_of_their_mean_size": 25.5}, "ωB97M-V in C-PCM against ωB97M-V": {"on_each_member's_sign": {"agree": 2, "disagree": 0}, "on_each_pair's_order": {"agree": 1, "disagree": 0}, "mean_difference": 10.1, "mean_absolute_difference_as_percent_of_the_mean_size": 12.9, "mean_absolute_difference_in_changes_between_members_as_percent_of_their_mean_size": 24.8}}}]}